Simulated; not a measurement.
{"subject": "The ideal tensile strength of the Σ7 (321)[-111] symmetric tilt boundary of Au (fcc), with K in place of Au", "series": ["Tensile strength of the Σ7 (321)[-111] symmetric tilt boundary of Au (fcc) with guests, at 3.1 atoms per nm²", "Tensile strength of grain boundaries of Au (fcc) with K"], "method": "Plane-wave PAW DFT in VASP 6.6.1 (our patched build, which its runs name), at 0 K, without vibrations or spin–orbit coupling. A periodic bicrystal is stretched along its boundaries' normal, with its width held at the bulk's and no shear strain, and its atoms are relaxed at each step. The strength is the highest normal stress on that path. r²SCAN, PBEsol and RPBE each have a path of their own, on their own lattice and with their own random shaking. The cell is too small for a crack or a dislocation to start locally, so this is an ideal strength, far above a real one. The cell has 44 sites, is 5.1 Å across at its narrowest, and has two equivalent boundaries about 12 Å apart. Their starting form was proposed by a search on potentials, relaxed by DFT in our DFT code, and scaled to VASP's lattice. Strains count from that clean cell's height. Each boundary has one K atom for every 0.32 nm², started at the site that was lowest for it in a wider cell, though another may be lower at this coverage. Whether so much would gather there isn't tested. A large guest's path starts compressed, and that of a small one on a site may start stretched. The clean boundary is pulled in the same cell, which may be wider than its smallest repeat, and so weaker. The steps are of 3% strain, until the stress has fallen by a fifth, or for three steps after its highest. A bicrystal goes on past such a fall while it has slid more than it has opened, and for up to six steps after its highest while its stress is rising again. Two more, of 1.5% and 0.75%, then start from the highest point so far, and from any earlier peak that it fell a fifth from. Each step's start is shaken by 0.02 Å, and relaxed without symmetry, by an optimiser of ours, to 0.008 eV/Å, or until its stress is 30% under the highest. So a stress that is marked as not fully relaxed shows only where we stopped, and might have fallen to nothing. No test for saddles follows, and the highest point usually lies slightly past an instability. The datasets are Au and K_sv, the cutoff is 450 eV, and the Gaussian smearing is 0.15 eV. The bicrystal's mesh is 5×6×1. Stresses are corrected for the basis's own (Pulay) stress, which was found from the bulk's energies, and is +0.0 GPa in r²SCAN. The k-points that are listed for the lattice's runs are counted before the crystal's symmetry reduced them. The paths have no spin.", "known_errors": "In our tests, other shaking and a finer k-mesh changed 15 strengths of six boundaries by a median 2%, but one by over 10% (Cu with Bi), and moved Cu's stresses before the peak by up to 9% of its strength, and Al's by about 5%. Merely rerunning an Ir boundary that rearranges changed its strength by up to 12%. Doubling the cell's narrow side lowered the strength of Mo's Σ5 (310) by 11%, and made the Σ3 (111) of Mo and W give way sooner too, but didn't change that of NiAl's Σ5 (310). A second code, our DFT code, with the unstretched cell's height and shear relaxed, gave seven r²SCAN strengths from 5% lower to 0.5% higher. ", "lab_check": "This sort passed its lab check, of the sign of a guest's effect in metals, but with no margin. By the median of two or three boundaries, r²SCAN had the right sign for 36 of 37 pairs of guest and metal that mechanical tests find embrittled, and for 4 of 6 that they find strengthened. Three of those six changes are within 2% of zero, and it wrongly has Th weaken Ir by about 30%. Two more pairs had too few values. Most of the measurements are loose, and the strengths' sizes are unchecked.", "doubts": ["Some of these results are doubtful; see the notes after them."], "the_clean_boundary": {"strain_percent_and_stress_GPa": {"r²SCAN": [[0.0, -0.2], [3.0, 4.1], [6.0, 7.2], [9.0, 9.2], [12.0, 9.9], [15.0, 10.3], [15.75, 10.3], [16.5, 7.1, "not fully relaxed"], [18.0, 7.7]], "PBEsol": [[0.0, 0.0], [3.0, 5.0], [6.0, 8.6], [9.0, 11.0], [12.0, 12.2], [15.0, 12.6], [16.5, 12.8], [17.25, 9.9, "not fully relaxed"], [18.0, 10.2, "not fully relaxed"], [21.0, 9.2], [24.0, 8.8, "not fully relaxed"]], "RPBE": [[0.0, -0.4], [3.0, 2.9], [6.0, 5.2], [9.0, 6.7], [12.0, 7.2], [13.5, 7.2], [14.25, 5.0, "not fully relaxed"], [15.0, 5.0, "not fully relaxed"]]}, "strength_GPa": {"r²SCAN": 10.3, "PBEsol": 12.8, "RPBE": 7.2}, "r²SCAN_at_the_highest_stress": {"mean_sideways_stress_GPa": 10.8, "shear_stress_on_the_plane_GPa": 0.0}, "r²SCAN_structures": {"most_stretched_bond": {"atoms": "Au–Au", "length_A": {"at_0_percent": 3.0, "at_the_highest_stress": 4.21}, "its_nearer_atom_from_a_boundary_A": 1.0}, "roomiest_hole": {"at_0_percent": {"radius_to_the_nearest_nucleus_A": 2.3, "that_atom's_first_distance_from_a_boundary_A": 3}, "at_the_highest_stress": {"radius_to_the_nearest_nucleus_A": 2.5, "that_atom's_first_distance_from_a_boundary_A": 1}, "at_18_percent": {"radius_to_the_nearest_nucleus_A": 2.9, "that_atom's_first_distance_from_a_boundary_A": 3}}, "largest_sideways_slip_between_neighbours_A": {"at_the_highest_stress": 0.5, "at_18_percent": 2.0}}}, "the_boundary_with_K": {"strain_percent_and_stress_GPa": {"r²SCAN": [[0.0, -4.1], [3.0, 0.4], [6.0, 1.3], [9.0, 1.7], [12.0, 3.8], [15.0, 5.7], [18.0, 5.1], [21.0, 6.7], [21.75, 7.1], [22.5, 4.3, "not fully relaxed"], [24.0, 4.7, "not fully relaxed"]], "PBEsol": [[0.0, -4.3], [3.0, 1.1], [6.0, 2.5], [6.75, 2.1], [7.5, 2.0], [9.0, 1.7, "not fully relaxed"], [12.0, 1.7, "not fully relaxed"], [15.0, 3.6], [18.0, 5.8], [21.0, 7.7], [21.75, 5.3, "not fully relaxed"], [22.5, 5.4, "not fully relaxed"], [24.0, 5.4, "not fully relaxed"], [27.0, 5.3, "not fully relaxed"]], "RPBE": [[0.0, -4.0], [3.0, -1.0], [6.0, -1.0], [9.0, -1.6], [12.0, -0.3], [15.0, 1.6], [18.0, 3.3], [21.0, 4.6], [21.75, 3.2, "not fully relaxed"], [22.5, 3.2, "not fully relaxed"], [24.0, 3.0, "not fully relaxed"], [27.0, 2.9, "not fully relaxed"], [30.0, 3.1, "not fully relaxed"]]}, "last_stress_before_it_first_gave_way_GPa": {"r²SCAN": 5.7, "PBEsol": 2.5}, "strength_GPa": {"r²SCAN": 7.1, "PBEsol": 7.7, "RPBE": 4.6}, "r²SCAN_at_the_highest_stress": {"mean_sideways_stress_GPa": 5.4, "shear_stress_on_the_plane_GPa": 0.0}, "r²SCAN_structures": {"most_stretched_bond": {"atoms": "Au–Au", "length_A": {"at_0_percent": 3.16, "at_the_highest_stress": 5.99}, "its_nearer_atom_from_a_boundary_A": 0.6}, "roomiest_hole": {"at_0_percent": {"radius_to_the_nearest_nucleus_A": 2.2, "that_atom's_first_distance_from_a_boundary_A": 3}, "at_the_highest_stress": {"radius_to_the_nearest_nucleus_A": 2.8, "that_atom's_first_distance_from_a_boundary_A": 2}, "at_24_percent_not_fully_relaxed": {"radius_to_the_nearest_nucleus_A": 3.2, "that_atom's_first_distance_from_a_boundary_A": 2}}, "largest_sideways_slip_between_neighbours_A": {"at_the_highest_stress": 2.6, "at_24_percent_not_fully_relaxed": 3.6}}}, "result": {"strength_GPa": {"r²SCAN": 7.1, "PBEsol": 7.7, "RPBE": 4.6}, "change_from_the_clean_boundary_percent": {"r²SCAN": -31.8, "PBEsol": -39.9, "RPBE": -35.9}, "agreement": "The methods span 40% of the highest strength. In r²SCAN, PBEsol and RPBE it's weaker than the clean boundary. In r²SCAN, PBEsol and RPBE a boundary rearranged before its highest stress, so that comparison is less sure."}, "structure": {"about": "The bicrystal at its highest stress, relaxed in r²SCAN, in Cartesian Å. Its boundaries began near 0.5 and 0.0 of its height.", "cell": [[4.765, 4.458, 0.0], [-2.383, 4.458, 0.0], [0.0, 0.0, 30.258]], "atoms": ["Au 3.45 5.69 1.49", "Au 1.02 7.26 1.57", "Au 1.16 4.49 2.66", "Au -1.19 6.10 2.98", "Au -1.19 3.21 3.59", "Au 3.66 4.81 4.23", "Au 1.22 6.43 4.82", "Au 1.22 3.51 5.45", "Au -1.18 5.09 6.00", "Au -1.19 2.23 6.57", "Au 1.18 8.29 7.14", "Au 1.17 5.40 7.69", "Au 1.17 2.48 8.32", "Au -1.27 4.10 8.91", "Au 3.57 5.70 9.56", "Au 1.20 7.28 10.16", "Au 1.23 4.42 10.48", "Au -1.01 6.11 11.57", "Au -1.06 3.22 11.65", "Au -0.89 4.76 14.14", "Au -0.06 2.34 14.14", "Au -1.05 3.23 16.62", "Au 1.38 1.66 16.70", "Au 1.24 4.42 17.78", "Au 3.59 2.82 18.11", "Au 3.58 5.70 18.71", "Au -1.27 4.10 19.36", "Au 1.18 2.48 19.95", "Au 1.18 5.40 20.58", "Au 3.57 3.83 21.13", "Au 3.59 6.69 21.70", "Au 1.22 0.63 22.27", "Au 1.23 3.51 22.82", "Au 1.23 6.44 23.45", "Au 3.67 4.81 24.04", "Au -1.18 3.22 24.69", "Au 1.20 1.64 25.29", "Au 1.16 4.49 25.61", "Au 3.40 2.80 26.70", "Au 3.45 5.69 26.78", "Au 3.29 4.15 29.27", "Au 2.45 6.58 29.26", "K 3.06 3.70 14.13", "K -0.66 5.22 29.26"]}, "notes_on_the_results": {"doubts": ["In r²SCAN, PBEsol and RPBE, the boundary with K gave way in part before its highest stress, so that is a rearranged structure's, and may depend much on the steps and the shaking.", "In PBEsol, the boundary with K has a step that didn't converge, so its highest stress is less sure."]}, "run_times": ["r²SCAN stresses of the perfect crystal, for its lattice, in VASP (1 atoms): 105 s on 16 vCPUs (AMD EPYC).", "PBEsol stresses of the perfect crystal, for its lattice, in VASP (1 atoms): 40 s on 16 vCPUs (AMD EPYC).", "RPBE stresses of the perfect crystal, for its lattice, in VASP (1 atoms): 52 s on 16 vCPUs (AMD EPYC).", "r²SCAN relaxation in VASP, 20 runs (44 atoms): 1,332 to 7,240 s each on 32 vCPUs (AMD EPYC, Intel Xeon).", "PBEsol relaxation in VASP, 25 runs (44 atoms): 508 to 8,084 s each on 32 vCPUs (AMD EPYC, Intel Xeon).", "RPBE relaxation in VASP, 21 runs (44 atoms): 726 to 4,712 s each on 32 vCPUs (AMD EPYC, Intel Xeon)."]}